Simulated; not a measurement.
{"reaction": "WOF4 + Al(CH3)3 → WO(CH3)F3 + Al(CH3)2F", "what": "Exchange of ligands in the gas: F on W changes places with CH3 on the Al of Al(CH3)3.", "about": "One reaction of two uncharged molecules in the gas. The first is a precursor for atomic layer or chemical vapour deposition, a fragment of one or the product of its earlier exchanges, and the other a co-reactant, etchant, by-product or radical that it may meet. Such reactions run where doses overlap, and are only analogues of those on a surface. The reaction was listed by rule, so the same pair may react faster in another way, and its molecules may never have been made. Each is taken as a monomer, though some, such as BH3 and many of Al's, dimerise. Formulas show which atoms are joined, and no multiple bonds.", "method": {"program": "PySCF 2.15.1, in Gaussian basis sets with density fitting. Elements beyond Kr have scalar-relativistic core potentials, and lighter ones no relativity.", "search": "The learned potential OrbMol-v2 searched each molecule's shapes, conformers and spins. It sought the path from random guesses with the bonds half made, and by drawing the free molecules together, and followed each saddle down on both sides. Isomers of one complex are taken to interconvert freely.", "structures": "The lowest few forms of each molecule and the lowest path's saddles were relaxed in ωB97X-D3(BJ), in def2-TZVP with def2-SVP on C and H. So were that path's intermediates, and the reactants' complex and the deepest one where the potential binds them by over 34 kJ/mol, in one whole spin. That functional also gave the harmonic vibrations (by finite differences), the dipoles, the Mayer bond orders and the Hirshfeld charges, whose free atoms are spherical, spin-restricted Hartree–Fock ones. A structure that is marked as repeated is ωB97X-V's instead, as are its vibrations.", "energies": "Single points on those structures in def2-TZVPD, with no counterpoise correction. ωB97M-V is the main method, and each molecule has the spin that is lowest in it. Open shells are unrestricted, and so is a singlet saddle, pair's complex or molecule with a partly filled d shell, where ωB97X-D3(BJ) finds that lower. Those states were tested for stability only in that functional, from which the others start. The d⁰ molecules of Cr, Ru and Os were tested too, unless a doubt says otherwise, but are taken as open shells only where all four functionals prefer that by 8 kJ/mol or more, since exact exchange favours it. Other singlet molecules are restricted and untested. r²SCAN has no exact exchange, and usually puts barriers too low. Spin–orbit coupling is left out, but for the levels of free O, OH and halogen atoms, which are from separate first-order PBE0 runs in our DFT code.", "CCSD(T)": "On restricted Hartree–Fock orbitals with a frozen core, in def2-TZVPP, plus MP2's change on going to def2-QZVPP. It isn't extrapolated to a complete basis. Transition metals' outer s and p shells, and the d shells of Ga to Br and In to I, are correlated in these valence bases with no counterpoise correction, which overbinds their saddles and complexes (by up to 26 kJ/mol, or 39%, in a few tests in MP2).", "thermal_terms": "Ideal gases at 1 bar, of rigid rotors with unscaled harmonic vibrations, each in one conformer. The entropy of modes under about 100 cm⁻¹ is damped by Grimme's formula. All the methods share these terms.", "rates": "Transition-state theory from the free reactants over each saddle, with Eckart's tunnelling. That is in series with their meeting, as hard spheres 5 Å across, and with the products' parting, by detailed balance with such a meeting (or for a single product, with its falling apart at kT/h). They're forward rates, in the limit of high pressure, with any complex in a steady state. An error of 10 kJ/mol changes one eightfold at 300 °C. The shared entropies' error can be tenfold too, and isn't in the spread."}, "known_errors": ["Against measurements on small molecules, ωB97M-V missed three of our five marks. Its reaction enthalpies are off by 7 kJ/mol on average (8%) in 27 cases with no transition metal, which passed, and by 20 (24%) in 14 with one, which missed. Its 16 rates of abstraction are off threefold on average, which passed. Its 12 other rates are off twentyfold, and their changes between like cases by 106%, which missed. The worst are its only two of transition metals: Ti(NMe2)4 with NH3 is ten million times too slow, for no known reason, and Fe(CO)4 with H2, which changes spin, 20,000 times too fast. Its 20 activation energies are off by 7 kJ/mol (42%), which missed. In that order CCSD(T), which lacks that Ti case, is off by 6%, 16%, elevenfold, eightfold and 21%. Four more cases have no calculated rate. Nearly all the rates are of silanes and germanes, and none is of Mo, W, Ru, Rh or Ir, nor of an exchange between centres, a silylation, an addition to an oxo or a transfer of O.", "In 47 random cases with a rate, most of them small, a separate search from other random starts gave one over ten times higher in 1 (2%), by 300,000 times, and over ten times lower in 2.", "DFT refines only the potential's lowest saddle for a stage, unless that fails. "], "molecules": {"WOF4": {"spin": "singlet", "reacting_bonds": ["W–F 1.85 Å, order 1.02"], "charges_e": ["W +1.01"], "dipole_D": 0.39, "symmetry_number": 4}, "Al(CH3)3": {"spin": "singlet", "reacting_bonds": ["Al–C 1.96 Å, order 1.05"], "dipole_D": 0.01, "symmetry_number": 6}, "WO(CH3)F3": {"spin": "singlet", "reacting_bonds": ["W–C 2.11 Å, order 1.05"], "charges_e": ["W +0.92"], "dipole_D": 2.04, "symmetry_number": 1}, "Al(CH3)2F": {"spin": "singlet", "reacting_bonds": ["Al–F 1.67 Å, order 1.06"], "charges_e": ["Al +0.65"], "dipole_D": 1.97, "symmetry_number": 2}}, "reaction_enthalpy_at_298_K_kJ_mol": {"ωB97M-V": -66.0, "PW6B95-D3(BJ)": -66.7, "PBE0-D3(BJ)": -63.0, "r²SCAN-D4": -57.2, "CCSD(T)": -70.9, "range": "13.7 kJ/mol, 21% of their mean size", "signs": "agree"}, "of_which_zero_point_kJ_mol": 3.0, "reaction_entropy_at_298_K_J_mol_K": 17.3, "ωB97M-V_reaction_free_energy_at_1_bar_kJ_mol": {"100 °C": -72.8, "200 °C": -75.0, "300 °C": -77.3, "400 °C": -79.6}, "paths": [{"whole_spin": "singlet", "tries": 128, "path": "The lowest found. A lower one may exist.", "stages": [{"no_barrier": "On the potential the free reactants can fall together into an intermediate with both the old and the new bonds with no barrier. ωB97X-D3(BJ) single points at 17 places on that approach, from +2 to -100 kJ/mol over those molecules in their lowest spins, show none over 4 kJ/mol, though one between two of them wouldn't show, and that functional and basis tend to bind more than ωB97M-V does."}, {"saddle_between": "an intermediate with both the old and the new bonds and the products' complex, by descents in DFT", "imaginary_mode_cm-1": "60i", "enthalpy_over_the_free_reactants_at_298_K_kJ_mol": {"ωB97M-V": -43.5, "PW6B95-D3(BJ)": -48.6, "PBE0-D3(BJ)": -38.0, "r²SCAN-D4": -41.3, "range": "10.6 kJ/mol, 25% of their mean size", "signs": "agree"}, "of_which_zero_point_kJ_mol": 8.2, "entropy_at_298_K_J_mol_K": -180.7, "parting": ["W–F 2.41 Å, order 0.20", "Al–C 2.48 Å, order 0.20"], "forming": ["W–C 2.19 Å, order 0.93", "Al–F 1.71 Å, order 0.82"], "charge_on_the_first_reactants_atoms_e": -0.21, "structure_Å": "W 0.00 0.00 0.00; F 1.74 0.45 1.61; F -1.72 -0.36 -0.57; F 0.39 -0.01 -1.84; F -0.82 0.62 1.55; O 0.78 -1.45 0.30; Al 2.93 1.32 0.75; C 3.81 0.30 -0.64; H 4.60 -0.34 -0.21; H 3.12 -0.36 -1.19; H 4.30 0.96 -1.38; C 3.54 2.96 1.59; H 2.80 3.35 2.31; H 3.74 3.75 0.85; H 4.48 2.79 2.14; C 0.81 2.01 -0.34; H 1.68 2.12 -1.00; H -0.02 2.41 -0.96; H 0.87 2.65 0.55"}]}], "rates": {"°C": [100, 200, 300, 400], "log10_rate_constant_cm3_per_molecule_and_s": {"ωB97M-V": [-10.0, -10.9, -11.6, -12.0], "PW6B95-D3(BJ)": [-9.7, -10.4, -11.1, -11.6], "PBE0-D3(BJ)": [-10.6, -11.5, -12.1, -12.4], "r²SCAN-D4": [-10.2, -11.1, -11.8, -12.2], "range": [0.9, 1.1, 1.0, 0.8]}, "ωB97M-V_log10_chance_per_collision": [-0.4, -1.4, -2.1, -2.6], "ωB97M-V_limited_at_300_°C_by": "a saddle", "ωB97M-V_tunnelling_factor_at_the_highest_saddle": [1.0, 1.0, 1.0, 1.0]}, "doubts": ["Some of these results are doubtful; see the notes after them."], "notes_on_the_results": {"doubts": ["Its highest saddle lies below the free reactants in electronic energy, where transition-state theory overstates the rate."]}, "run_times": ["search over shapes, conformers and spins, with the learned potential OrbMol-v2, 4 runs (6 to 13 atoms): 18 to 26 s each on 4 vCPUs (AMD EPYC, Intel Xeon).", "ωB97X-D3(BJ) relaxations and vibrations, and single points in four functionals, in PySCF, 2 runs (6 to 9 atoms): 185 to 306 s each on 8 vCPUs (AMD EPYC).", "ωB97X-D3(BJ) relaxations and vibrations, and single points in four functionals, in PySCF, 2 runs (10 to 13 atoms): 127 to 320 s each on 4 vCPUs (AMD EPYC).", "search for a reaction's path, with the learned potential OrbMol-v2, 2 runs (19 atoms): 578 to 602 s each on 16 vCPUs (AMD EPYC).", "ωB97X-D3(BJ) single points along a path, in PySCF (19 atoms): 353 s on 16 vCPUs (Intel Xeon).", "ωB97X-D3(BJ) saddle search and vibrations, and single points in four functionals, in PySCF (19 atoms): 4,302 s on 16 vCPUs (AMD EPYC).", "ωB97X-D3(BJ) relaxation of a complex, its vibrations, and single points in four functionals, in PySCF, 3 runs (19 atoms): 1,294 to 1,815 s each on 16 vCPUs (AMD EPYC, Intel Xeon).", "ωB97X-V relaxation of a complex, its vibrations, and single points in four functionals, in PySCF, 2 runs (19 atoms): 2,188 to 2,638 s each on 32 vCPUs (AMD EPYC).", "CCSD(T) in a triple-zeta basis, and MP2 in that and a quadruple-zeta one, in PySCF, 3 runs (6 to 13 atoms): 176 to 486 s each on 8 vCPUs (AMD EPYC).", "CCSD(T) in a triple-zeta basis, and MP2 in that and a quadruple-zeta one, in PySCF (9 atoms): 729 s on 16 vCPUs (Intel Xeon)."]}